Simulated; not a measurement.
{"material": "R-3m NaHF₂(11-20) on R-3c InBO₃(10-11)", "family": "junctions of semiconductors and insulators", "design": {"substrate": "InBO3", "film": "NaHF2", "fit": 1}, "method": "One abrupt interface between two stoichiometric slabs in vacuum, at 0 K, with the film strained to the substrate. Indices are on the axes of each space group's standard setting. Each crystal was relaxed beforehand in r²SCAN+rVV10 in VASP. The learned potential PET-MAD ranked its faces and endings, and with D3 chose the arrangement, and but for magnetic metals and some other magnets set the film's thinning and inner displacements and each slab's far face, which DFT holds as they are. r²SCAN+rVV10 in our DFT code (PAW, 480 eV, dipole correction) relaxed up to 6 Å on each side of the interface, and the same atoms of each slab alone, for up to three pairs of endings. The values are those of the pair with the highest work of separation less the cost of its two cuts, which is the potential's less what the bare slabs gain in DFT. Band edges are those of the unstrained bulk crystals in HSE06, plus any spin–orbit shift from r²SCAN in VASP, lined up by the atoms' potentials in each slab's middle, and followed to the interface along any field there.", "check_against_measurements": {"summary": "The valence offsets were compared with published measurements on 103 pairs, whatever face was measured, and the conduction offsets on 40, many of them derived from measured gaps. They were 0.91 and 0.93 eV off (root mean square). Half of the valence offsets were within 0.38 eV, but 19 missed by over 1 eV, and the worst by 3.9 eV. Sorted afterwards, those with a face that is said to be made neutral by a partly filled plane, or with a warning of a field, did no better than predicting no change, and those with a gap of over 6 eV were about 1.2 eV off. The work and the dipole are unchecked. About a fifth of the library was added after this comparison: most of its magnets, ordered alloys and semimetals, every crystal of over 24 atoms, and those with Pr, Nd or a noble gas.", "properties": {"valence offset": {"bar": "missed, with a mean error in a change of 0.92 eV, against a bar of 0.35 and 1.76 for predicting no change", "least_change_taken_as_resolved": "0.95 eV"}, "conduction offset": {"bar": "missed, with a mean error in a change of 0.70 eV, against a bar of 0.35 and 1.42 for predicting no change", "least_change_taken_as_resolved": "0.95 eV"}}}, "known_limit": "Our DFT code often warns that a k-mesh, which is shifted off Γ, lacks the crystal's symmetry. For 107 bulk crystals with that warning, the HSE06 gaps were within 0.1 eV of VASP's. Its effect on the slabs is untested.", "warnings": ["Nothing tests how far the two crystals would react in time, or whether this interface could be grown. Other faces, endings or oxygen contents can give very different values."], "caution": "Some of these results are doubtful; see the notes after them.", "substrate": {"formula": "InBO3", "space_group": "R-3c", "lattice_lengths_A": [4.84, 4.84, 15.442], "face": "(10-11)", "cells_in_the_ending": 2, "outer_planes_before_relaxing": "InO₂, B₂O₂ at 1.2 Å, In₂O₄ at 2.2 Å", "on_the_relaxed_bare_face": "each element's outermost atom lies at a depth of 0.0 Å for O, 0.4 Å for In and 1.0 Å for B", "hse06_gap_eV": 4.76, "r2scan_rvv10_gap_without_spin_orbit_coupling_eV": 3.6, "spin_orbit_coupling_included": true, "bare_ionisation_energy_eV": 8.01, "bare_electron_affinity_eV": 3.25}, "film": {"formula": "NaHF2", "space_group": "R-3m", "lattice_lengths_A": [3.359, 3.359, 13.72], "face": "(11-20)", "cells_in_the_ending": 1, "outer_planes_before_relaxing": "NaHF₂, NaHF₂ at 1.7 Å", "on_the_relaxed_bare_face": "each element's outermost atom lies at a depth of 0.0 Å for H, 0.0 Å for F and 0.2 Å for Na", "note": "The lattice lengths are the unstrained crystal's, and the bare levels the strained film's.", "hse06_gap_eV": 9.41, "r2scan_rvv10_gap_without_spin_orbit_coupling_eV": 7.84, "spin_orbit_coupling_included": false, "bare_ionisation_energy_eV": 9.77, "bare_electron_affinity_eV": 0.36}, "fit": "2 cells of NaHF₂(11-20) on 2 of InBO₃(10-11), with [1-10-1] along [1-210], in 51.6 Å² and 178 atoms; the film is strained by +0.7% and −3.7% in the plane and +3.1% along its normal", "values": {"valence_offset_eV": -3.19, "conduction_offset_eV": 1.46, "work_of_separation_J_per_m2": 0.77, "shortest_distance_across_A": 2.1, "interface_dipole_eV": -1.43, "alignment": "straddling (type I), with the lower conduction edge in InBO₃ and the higher valence edge in InBO₃"}, "standard_errors": {}, "definitions": {"valence_offset_eV": "The film's valence edge less the substrate's.", "conduction_offset_eV": "The film's conduction edge less the substrate's.", "work_of_separation_J_per_m2": "The energy to part the interface into two relaxed slabs, with the film still strained.", "shortest_distance_across_A": "The shortest distance between an atom of the substrate and one of the film.", "interface_dipole_eV": "How far joining raises the film's levels against the substrate's, from where a common vacuum level puts them."}, "search": ["the learned potential PET-MAD, with D3's dispersion, relaxed 32 placings, and has a work of separation of 0.75 J/m² for this one", "InBO₃(10-11) is made neutral by a partly filled outer plane, and ends, before relaxing and in 2 cells of its face, in InO₂, B₂O₂ at 1.2 Å, In₂O₄ at 2.2 Å", "NaHF₂ ends, before relaxing and in one cell of its face, in NaHF₂, NaHF₂ at 1.7 Å"], "other_endings": [], "bonding": "shortest distance across 2.10 Å (F–In, the film's atom first); contacts within 1.17 times their covalent radii and 0.7 Å of both atoms' shortest: F–In 3.9 per nm² at 2.10–2.22 Å, Na–O 5.8 per nm² at 2.25–2.50 Å, Na–B 1.9 per nm² at 2.90 Å", "structure": {"cell_A": [[4.84, 0.0, 0.0], [0.0, 10.667, 0.0], [0.0, 0.0, 50.4]], "symbols": "O O In B O B O O O In In O O B O B O O O In In O O B O B O O O In In O O B O B O O O In In O O B O B O O O In In O O B O B O O O In In O O B O B O O O In In O O B O B O O O In In O O B O B O In O O Na H F F Na H F F Na H F F Na H F F Na H F F Na H F F Na H F F Na H F F Na H F F Na H F F Na H F F Na H F F Na H F F Na H F F Na H F F Na H F F Na H F F Na H F F Na H F F Na H F F Na H F F Na H F F", "substrate_atoms": 90, "positions_from_the_learned_potential_A": [[3.03, 3.96, 6.65], [0.92, 1.25, 7.12], [4.8, 3.05, 7.11], [2.45, 4.6, 7.7], [1.05, 4.76, 7.66], [0.06, 0.3, 7.77], [3.63, 0.13, 7.4], [3.96, 2.39, 8.92], [1.67, 7.46, 8.65], [0.02, 6.3, 8.91], [2.38, 0.91, 8.84], [3.13, 5.03, 8.83], [0.65, 10.38, 8.89], [4.79, 2.64, 9.96], [1.32, 2.64, 9.8], [2.35, 7.86, 9.75], [3.74, 7.92, 9.73], [0.7, 5.42, 10.73], [3.13, 0.14, 10.71], [2.43, 4.18, 10.85], [4.83, 9.47, 10.78], [4.18, 2.99, 11.13], [1.72, 8.2, 10.95], [0.0, 5.76, 11.87], [3.47, 5.8, 11.82], [2.42, 0.43, 11.86], [1.05, 0.44, 11.82], [1.73, 3.34, 12.73], [4.15, 8.67, 12.73], [2.42, 7.37, 12.87], [4.84, 2.04, 12.87], [0.69, 6.08, 13.01], [3.11, 0.74, 13.01], [2.42, 3.65, 13.88], [3.8, 3.65, 13.88], [4.84, 8.98, 13.88], [1.38, 8.98, 13.88], [3.11, 6.55, 14.75], [0.69, 1.22, 14.75], [4.84, 5.26, 14.89], [2.42, 10.59, 14.89], [1.73, 3.96, 15.04], [4.15, 9.29, 15.04], [2.42, 6.86, 15.91], [1.04, 6.86, 15.91], [4.84, 1.53, 15.91], [3.46, 1.53, 15.91], [4.15, 4.43, 16.78], [1.73, 9.77, 16.78], [4.84, 8.47, 16.92], [2.42, 3.14, 16.92], [3.11, 7.18, 17.06], [0.69, 1.84, 17.06], [4.84, 4.75, 17.93], [1.38, 4.75, 17.93], [2.42, 10.08, 17.93], [3.8, 10.08, 17.93], [0.69, 7.65, 18.8], [3.11, 2.32, 18.8], [2.42, 6.35, 18.94], [4.84, 1.02, 18.94], [4.15, 5.06, 19.08], [1.73, 10.39, 19.08], [4.84, 7.97, 19.94], [3.46, 7.96, 19.99], [2.42, 2.62, 19.96], [1.05, 2.6, 19.97], [1.74, 5.43, 20.71], [4.17, 0.19, 20.85], [2.42, 9.63, 20.99], [4.83, 4.18, 20.96], [0.72, 8.27, 21.08], [3.1, 2.93, 21.12], [2.37, 5.78, 21.86], [3.74, 5.76, 22.02], [4.8, 0.54, 22.05], [1.36, 0.48, 22.06], [3.08, 8.74, 22.86], [0.74, 3.41, 22.93], [4.79, 7.51, 22.9], [2.43, 2.03, 23.04], [1.58, 6.11, 22.93], [4.15, 0.92, 23.16], [2.48, 8.21, 23.98], [1.2, 8.42, 24.34], [0.05, 3.84, 24.04], [3.49, 3.68, 24.12], [2.43, 5.42, 24.7], [3.34, 7.33, 24.7], [0.63, 4.45, 25.11], [0.36, 8.68, 43.6], [1.57, 6.01, 43.75], [2.56, 5.47, 43.75], [0.58, 6.56, 43.71], [3.97, 6.02, 42.04], [2.76, 8.69, 41.91], [3.79, 8.26, 41.94], [4.14, 3.8, 41.91], [0.32, 8.7, 40.2], [1.53, 6.03, 40.24], [2.59, 5.62, 40.25], [0.49, 6.45, 40.23], [3.95, 6.04, 38.46], [2.74, 8.7, 38.46], [3.79, 8.3, 38.46], [4.1, 3.77, 38.46], [0.32, 8.7, 36.73], [1.53, 6.04, 36.73], [2.58, 5.64, 36.73], [0.47, 6.43, 36.73], [3.95, 6.04, 35.0], [2.74, 8.7, 35.0], [3.79, 8.3, 35.0], [4.1, 3.77, 35.0], [0.32, 8.7, 33.27], [1.53, 6.04, 33.27], [2.58, 5.64, 33.27], [0.47, 6.43, 33.27], [3.95, 6.04, 31.54], [2.74, 8.7, 31.54], [3.79, 8.3, 31.54], [4.1, 3.77, 31.54], [0.3, 8.77, 29.72], [1.59, 6.03, 29.91], [2.58, 5.5, 29.83], [0.6, 6.55, 29.99], [4.12, 5.98, 28.31], [2.57, 8.69, 27.96], [3.59, 8.21, 28.1], [4.55, 3.71, 28.36], [4.82, 8.66, 26.19], [1.72, 6.05, 27.05], [2.79, 5.25, 26.77], [0.96, 6.67, 27.09], [2.78, 3.35, 43.6], [3.99, 0.68, 43.75], [0.14, 0.14, 43.75], [3.0, 1.22, 43.71], [1.55, 0.69, 42.04], [0.34, 3.36, 41.91], [1.37, 2.92, 41.94], [1.72, 9.13, 41.91], [2.74, 3.37, 40.2], [3.95, 0.7, 40.24], [0.17, 0.29, 40.25], [2.91, 1.11, 40.23], [1.53, 0.7, 38.46], [0.32, 3.37, 38.46], [1.37, 2.97, 38.46], [1.68, 9.1, 38.46], [2.74, 3.37, 36.73], [3.95, 0.7, 36.73], [0.16, 0.3, 36.73], [2.89, 1.1, 36.73], [1.53, 0.7, 35.0], [0.32, 3.37, 35.0], [1.37, 2.97, 35.0], [1.68, 9.1, 35.0], [2.74, 3.37, 33.27], [3.95, 0.7, 33.27], [0.16, 0.3, 33.27], [2.89, 1.1, 33.27], [1.53, 0.7, 31.54], [0.32, 3.37, 31.54], [1.37, 2.97, 31.54], [1.68, 9.1, 31.54], [2.82, 3.26, 29.79], [3.92, 0.68, 29.69], [0.17, 0.35, 29.69], [2.85, 1.0, 29.71], [1.38, 0.69, 27.74], [0.73, 3.32, 28.11], [1.73, 2.84, 27.87], [1.57, 9.21, 27.84], [3.49, 3.06, 26.46], [3.28, 0.76, 25.77], [4.02, 0.39, 26.44], [2.31, 1.39, 25.26]], "relaxed_positions_A": [[3.03, 3.96, 6.65], [0.92, 1.25, 7.12], [4.8, 3.05, 7.11], [2.45, 4.6, 7.7], [1.05, 4.76, 7.66], [0.06, 0.3, 7.77], [3.63, 0.13, 7.4], [3.96, 2.39, 8.92], [1.67, 7.46, 8.65], [0.02, 6.3, 8.91], [2.38, 0.91, 8.84], [3.13, 5.03, 8.83], [0.65, 10.38, 8.89], [4.79, 2.64, 9.96], [1.32, 2.64, 9.8], [2.35, 7.86, 9.75], [3.74, 7.92, 9.73], [0.7, 5.42, 10.73], [3.13, 0.14, 10.71], [2.43, 4.18, 10.85], [4.83, 9.47, 10.78], [4.18, 2.99, 11.13], [1.72, 8.2, 10.95], [0.0, 5.76, 11.87], [3.47, 5.8, 11.82], [2.42, 0.43, 11.86], [1.05, 0.44, 11.82], [1.73, 3.34, 12.73], [4.15, 8.67, 12.73], [2.42, 7.37, 12.87], [4.84, 2.04, 12.87], [0.69, 6.08, 13.01], [3.11, 0.74, 13.01], [2.42, 3.65, 13.88], [3.8, 3.65, 13.88], [4.84, 8.98, 13.88], [1.38, 8.98, 13.88], [3.11, 6.55, 14.75], [0.69, 1.22, 14.75], [4.84, 5.26, 14.89], [2.42, 10.59, 14.89], [1.73, 3.96, 15.04], [4.15, 9.29, 15.04], [2.42, 6.86, 15.91], [1.04, 6.86, 15.91], [4.84, 1.53, 15.91], [3.46, 1.53, 15.91], [4.15, 4.43, 16.78], [1.73, 9.77, 16.78], [4.84, 8.47, 16.92], [2.42, 3.14, 16.92], [3.11, 7.18, 17.06], [0.69, 1.84, 17.06], [4.84, 4.75, 17.93], [1.38, 4.75, 17.93], [2.42, 10.08, 17.93], [3.8, 10.08, 17.93], [0.69, 7.65, 18.8], [3.11, 2.32, 18.8], [2.42, 6.35, 18.94], [4.84, 1.02, 18.94], [4.15, 5.06, 19.08], [1.73, 10.39, 19.08], [4.84, 7.97, 19.95], [3.47, 7.96, 19.99], [2.42, 2.62, 19.96], [1.04, 2.61, 19.96], [1.73, 5.44, 20.71], [4.17, 0.19, 20.84], [2.42, 9.63, 20.99], [4.83, 4.18, 20.96], [0.72, 8.28, 21.09], [3.09, 2.94, 21.12], [2.37, 5.79, 21.86], [3.74, 5.78, 22.01], [4.81, 0.55, 22.04], [1.36, 0.49, 22.04], [3.08, 8.75, 22.85], [0.74, 3.42, 22.91], [4.79, 7.51, 22.91], [2.42, 2.04, 23.04], [1.58, 6.12, 22.93], [4.16, 0.94, 23.14], [2.48, 8.22, 23.98], [1.2, 8.43, 24.34], [0.05, 3.85, 24.03], [3.49, 3.7, 24.09], [2.43, 5.41, 24.7], [3.34, 7.33, 24.68], [0.63, 4.45, 25.1], [0.38, 8.67, 43.61], [1.59, 6.0, 43.77], [2.58, 5.46, 43.76], [0.6, 6.55, 43.72], [3.98, 6.01, 42.06], [2.78, 8.68, 41.93], [3.81, 8.25, 41.96], [4.16, 3.78, 41.93], [0.34, 8.69, 40.21], [1.55, 6.02, 40.26], [2.6, 5.61, 40.27], [0.5, 6.44, 40.25], [3.96, 6.03, 38.48], [2.75, 8.69, 38.48], [3.81, 8.29, 38.48], [4.12, 3.76, 38.48], [0.33, 8.69, 36.75], [1.54, 6.02, 36.75], [2.6, 5.63, 36.75], [0.49, 6.42, 36.75], [3.96, 6.03, 35.02], [2.75, 8.69, 35.02], [3.81, 8.29, 35.02], [4.12, 3.76, 35.02], [0.33, 8.69, 33.28], [1.54, 6.02, 33.29], [2.6, 5.63, 33.29], [0.49, 6.42, 33.28], [3.96, 6.03, 31.55], [2.75, 8.69, 31.55], [3.81, 8.29, 31.56], [4.12, 3.76, 31.55], [0.3, 8.75, 29.75], [1.6, 6.03, 29.91], [2.61, 5.5, 29.83], [0.6, 6.53, 29.98], [4.13, 5.95, 28.31], [2.56, 8.64, 27.98], [3.58, 8.17, 28.12], [4.57, 3.69, 28.36], [4.81, 8.63, 26.22], [1.71, 6.03, 27.05], [2.8, 5.23, 26.77], [0.94, 6.64, 27.04], [2.8, 3.34, 43.61], [4.01, 0.67, 43.77], [0.16, 0.13, 43.76], [3.02, 1.21, 43.72], [1.56, 0.68, 42.06], [0.36, 3.35, 41.93], [1.39, 2.91, 41.96], [1.74, 9.12, 41.93], [2.76, 3.36, 40.21], [3.97, 0.69, 40.26], [0.18, 0.28, 40.27], [2.92, 1.1, 40.25], [1.54, 0.69, 38.48], [0.33, 3.36, 38.48], [1.39, 2.96, 38.48], [1.7, 9.09, 38.48], [2.75, 3.36, 36.75], [3.96, 0.69, 36.75], [0.18, 0.29, 36.75], [2.91, 1.09, 36.75], [1.54, 0.69, 35.02], [0.33, 3.36, 35.02], [1.39, 2.96, 35.02], [1.7, 9.09, 35.02], [2.75, 3.36, 33.28], [3.96, 0.69, 33.29], [0.18, 0.29, 33.29], [2.91, 1.09, 33.28], [1.54, 0.69, 31.55], [0.33, 3.36, 31.55], [1.39, 2.96, 31.56], [1.7, 9.09, 31.55], [2.83, 3.27, 29.82], [3.98, 0.67, 29.72], [0.22, 0.33, 29.7], [2.9, 1.01, 29.75], [1.6, 0.65, 27.88], [0.75, 3.3, 28.12], [1.76, 2.82, 27.88], [1.54, 9.16, 27.86], [3.52, 3.03, 26.45], [3.14, 0.75, 25.76], [3.79, 0.38, 26.49], [2.22, 1.44, 25.17]], "largest_force_eV_per_A": 0.048}, "notes_on_the_results": {"warnings": ["InBO₃'s bare levels, and so the dipole, are those of its partly filled plane, and may be far from a real surface's. So may the line-up, where the crystals hardly bond.", "The joined cell has rearranged, moving an atom of O in InBO₃ by 2.1 Å and an atom of F in NaHF₂ by 1.4 Å, and another search could end elsewhere.", "Alone, the slab of InBO₃ has rearranged, moving an atom of O by 2.3 Å, much as in the joined cell. Its bare levels are that slab's, and the work is measured against it."]}, "run_times": ["structure search with the learned potential PET-MAD and D3 (178 atoms): 929 s on 16 vCPUs (AMD EPYC).", "r²SCAN+rVV10 potentials and edges of a bulk crystal in our DFT code, 2 runs (4 to 10 atoms): 4 to 7 s each on 16 vCPUs (AMD EPYC, Intel Xeon).", "HSE06 band edges of a bulk crystal in our DFT code, 2 runs (4 to 10 atoms): 9 s each on 16 vCPUs (Intel Xeon).", "r²SCAN+rVV10 relaxation of a slab in our DFT code, 3 runs (88 to 178 atoms): 30 to 445 s each on 16 vCPUs (Intel Xeon).", "r²SCAN+rVV10 single point of a slab in our DFT code, 3 runs (88 to 178 atoms): 39 to 220 s each on 16 vCPUs (Intel Xeon)."]}